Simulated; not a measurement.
{"series": "Wet etching by OH⁻ with N(CH₃)₄⁺, with 3 further water molecules: Si–H, with H or F on the centre", "what_changes": "the number of F groups on the centre", "about": "These values are gathered from the members' own records, and the series may have further members that aren't given here. A pair of members is compared in the methods that have both. The methods disagree on it if two put it in opposite orders, each by more than any stated margin, and it's otherwise too close to tell if one is within that margin. Signs are counted likewise. A percentage is null where the mean size is within the margin. Agreement between methods doesn't show that they're right.", "quantities": [{"quantity": "the free-energy barrier at 25 °C, in kJ/mol, as the largest rise from the separate reactants, their complex or an intermediate", "methods_and_checks": ["Each cluster is a free molecule, whose name gives the bond that breaks after a dash, or as atoms 1 and 2 of its SMILES, and one step's rate isn't a film's etch rate. The functionals' values are def2-TZVPD single points by PySCF 2.15.1, in SMD water unless another continuum is named, on B3LYP-D4's structures, which a learned potential proposed, and with B3LYP-D4's vibrations. Any CCSD(T) is Psi4 1.11's DLPNO, with MP2's correction to the basis limit and ωB97M-V's solvation. The separate reactants are the cluster alone, and the etchant with its waters, each at 1 mol/L but for water, which is pure. Every method's barrier is along the path whose top is the lowest found by ωB97M-V, though it may start from a minimum beside that path, and every method's highest free energy is on that same path, which needn't be the lowest by the other methods. These calculations missed their check against measurements. ωB97M-V's barriers are 13 kJ/mol (17%) off on average for molecules in water, and order 49 of 53 clearly different pairs rightly, but its differences are about as far off as the measured ones are large. Against films' etch rates it's 27 kJ/mol (30%) off for Si, Ge and their compounds, and 44 (54%) too low for metals' oxides. It orders only 24 of 35 clear pairs of films rightly, and wrongly makes nitride faster than silica in dilute HF, and Ge slower than Si in H₂O₂.", "Water's own path also runs in such a bath, so a barrier above water's doesn't mean that this etchant slows the step.", "The etchant's parts start together, and the cost of bringing them together from a dilute bath is left out."], "members": [{"member": "SiH₃–H", "note": "Associative. Its zero leaves out the coming together of C₄H₁₂N⁺ and OH⁻ from a dilute bath, whose free energy is +6 kJ/mol by ωB97M-V at 1 mol/L, from three waters round each. Its record lists a doubt.", "ωB97M-V": 45.1, "PBE0-D3(BJ)": 46.7, "r²SCAN-D4": 46.9, "LC-ωPBE-D3(BJ)": 49.5, "ωB97M-V in C-PCM": 48.4}, {"member": "SiF₃–H", "note": "Associative. Its zero leaves out the coming together of C₄H₁₂N⁺ and OH⁻ from a dilute bath, whose free energy is +6 kJ/mol by ωB97M-V at 1 mol/L, from three waters round each. Its record lists a doubt.", "ωB97M-V": 101.0, "PBE0-D3(BJ)": 93.9, "r²SCAN-D4": 81.1, "LC-ωPBE-D3(BJ)": 98.8, "ωB97M-V in C-PCM": 110.2}], "agreement": {"margin": 4.0, "all methods": {"on_each_member's_sign": {"agree": 2, "disagree": 0}, "on_each_pair's_order": {"agree": 1, "disagree": 0}}, "PBE0-D3(BJ) against ωB97M-V": {"on_each_member's_sign": {"agree": 2, "disagree": 0}, "on_each_pair's_order": {"agree": 1, "disagree": 0}, "mean_difference": -2.75, "mean_absolute_difference_as_percent_of_the_mean_size": 6.0, "mean_absolute_difference_in_changes_between_members_as_percent_of_their_mean_size": 15.6}, "r²SCAN-D4 against ωB97M-V": {"on_each_member's_sign": {"agree": 2, "disagree": 0}, "on_each_pair's_order": {"agree": 1, "disagree": 0}, "mean_difference": -9.05, "mean_absolute_difference_as_percent_of_the_mean_size": 14.9, "mean_absolute_difference_in_changes_between_members_as_percent_of_their_mean_size": 38.8}, "LC-ωPBE-D3(BJ) against ωB97M-V": {"on_each_member's_sign": {"agree": 2, "disagree": 0}, "on_each_pair's_order": {"agree": 1, "disagree": 0}, "mean_difference": 1.1, "mean_absolute_difference_as_percent_of_the_mean_size": 4.5, "mean_absolute_difference_in_changes_between_members_as_percent_of_their_mean_size": 11.8}, "ωB97M-V in C-PCM against ωB97M-V": {"on_each_member's_sign": {"agree": 2, "disagree": 0}, "on_each_pair's_order": {"agree": 1, "disagree": 0}, "mean_difference": 6.25, "mean_absolute_difference_as_percent_of_the_mean_size": 8.6, "mean_absolute_difference_in_changes_between_members_as_percent_of_their_mean_size": 10.6}}}, {"quantity": "the path's highest free energy above the separate reactants at 25 °C, in kJ/mol", "methods_and_checks": ["Each cluster is a free molecule, whose name gives the bond that breaks after a dash, or as atoms 1 and 2 of its SMILES, and one step's rate isn't a film's etch rate. The functionals' values are def2-TZVPD single points by PySCF 2.15.1, in SMD water unless another continuum is named, on B3LYP-D4's structures, which a learned potential proposed, and with B3LYP-D4's vibrations. Any CCSD(T) is Psi4 1.11's DLPNO, with MP2's correction to the basis limit and ωB97M-V's solvation. The separate reactants are the cluster alone, and the etchant with its waters, each at 1 mol/L but for water, which is pure. Every method's barrier is along the path whose top is the lowest found by ωB97M-V, though it may start from a minimum beside that path, and every method's highest free energy is on that same path, which needn't be the lowest by the other methods. These calculations missed their check against measurements. ωB97M-V's barriers are 13 kJ/mol (17%) off on average for molecules in water, and order 49 of 53 clearly different pairs rightly, but its differences are about as far off as the measured ones are large. Against films' etch rates it's 27 kJ/mol (30%) off for Si, Ge and their compounds, and 44 (54%) too low for metals' oxides. It orders only 24 of 35 clear pairs of films rightly, and wrongly makes nitride faster than silica in dilute HF, and Ge slower than Si in H₂O₂.", "Water's own path also runs in such a bath, so a barrier above water's doesn't mean that this etchant slows the step.", "The etchant's parts start together, and the cost of bringing them together from a dilute bath is left out."], "members": [{"member": "SiH₃–H", "ωB97M-V": 45.1, "PBE0-D3(BJ)": 46.7, "r²SCAN-D4": 46.9, "LC-ωPBE-D3(BJ)": 49.5, "ωB97M-V in C-PCM": 48.4}, {"member": "SiF₃–H", "ωB97M-V": 25.3, "PBE0-D3(BJ)": 28.0, "r²SCAN-D4": 23.5, "LC-ωPBE-D3(BJ)": 28.4, "ωB97M-V in C-PCM": 28.2}], "agreement": {"margin": 4.0, "all methods": {"on_each_member's_sign": {"agree": 2, "disagree": 0}, "on_each_pair's_order": {"agree": 1, "disagree": 0}}, "PBE0-D3(BJ) against ωB97M-V": {"on_each_member's_sign": {"agree": 2, "disagree": 0}, "on_each_pair's_order": {"agree": 1, "disagree": 0}, "mean_difference": 2.15, "mean_absolute_difference_as_percent_of_the_mean_size": 6.1, "mean_absolute_difference_in_changes_between_members_as_percent_of_their_mean_size": 5.6}, "r²SCAN-D4 against ωB97M-V": {"on_each_member's_sign": {"agree": 2, "disagree": 0}, "on_each_pair's_order": {"agree": 1, "disagree": 0}, "mean_difference": 0.0, "mean_absolute_difference_as_percent_of_the_mean_size": 5.1, "mean_absolute_difference_in_changes_between_members_as_percent_of_their_mean_size": 18.2}, "LC-ωPBE-D3(BJ) against ωB97M-V": {"on_each_member's_sign": {"agree": 2, "disagree": 0}, "on_each_pair's_order": {"agree": 1, "disagree": 0}, "mean_difference": 3.75, "mean_absolute_difference_as_percent_of_the_mean_size": 10.7, "mean_absolute_difference_in_changes_between_members_as_percent_of_their_mean_size": 6.6}, "ωB97M-V in C-PCM against ωB97M-V": {"on_each_member's_sign": {"agree": 2, "disagree": 0}, "on_each_pair's_order": {"agree": 1, "disagree": 0}, "mean_difference": 3.1, "mean_absolute_difference_as_percent_of_the_mean_size": 8.8, "mean_absolute_difference_in_changes_between_members_as_percent_of_their_mean_size": 2.0}}}]}